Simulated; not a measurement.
{"material": "P-3m1 CaCd₂As₂(0001) on I-42d CuAlS₂(110)", "family": "junctions of semiconductors and insulators", "design": {"substrate": "CuAlS2", "film": "CaCd2As2", "fit": 1}, "method": "One abrupt interface between two stoichiometric slabs in vacuum, at 0 K, with the film strained to the substrate. Indices are on the axes of each space group's standard setting. Each crystal was relaxed beforehand in r²SCAN+rVV10 in VASP. The learned potential PET-MAD ranked its faces and endings, and with D3 chose the arrangement, and but for magnetic metals and some other magnets set the film's thinning and inner displacements and each slab's far face, which DFT holds as they are. r²SCAN+rVV10 in our DFT code (PAW, 480 eV, dipole correction) relaxed up to 6 Å on each side of the interface, and the same atoms of each slab alone, for up to three pairs of endings. The values are those of the pair with the highest work of separation less the cost of its two cuts, which is the potential's less what the bare slabs gain in DFT. Band edges are those of the unstrained bulk crystals in HSE06, plus any spin–orbit shift from r²SCAN in VASP, lined up by the atoms' potentials in each slab's middle, and followed to the interface along any field there.", "check_against_measurements": {"summary": "The valence offsets were compared with published measurements on 103 pairs, whatever face was measured, and the conduction offsets on 40, many of them derived from measured gaps. They were 0.91 and 0.93 eV off (root mean square). Half of the valence offsets were within 0.38 eV, but 19 missed by over 1 eV, and the worst by 3.9 eV. Sorted afterwards, those with a face that is said to be made neutral by a partly filled plane, or with a warning of a field, did no better than predicting no change, and those with a gap of over 6 eV were about 1.2 eV off. The work and the dipole are unchecked. About a fifth of the library was added after this comparison: most of its magnets, ordered alloys and semimetals, every crystal of over 24 atoms, and those with Pr, Nd or a noble gas.", "properties": {"valence offset": {"bar": "missed, with a mean error in a change of 0.92 eV, against a bar of 0.35 and 1.76 for predicting no change", "least_change_taken_as_resolved": "0.95 eV"}, "conduction offset": {"bar": "missed, with a mean error in a change of 0.70 eV, against a bar of 0.35 and 1.42 for predicting no change", "least_change_taken_as_resolved": "0.95 eV"}}}, "known_limit": "Our DFT code often warns that a k-mesh, which is shifted off Γ, lacks the crystal's symmetry. For 107 bulk crystals with that warning, the HSE06 gaps were within 0.1 eV of VASP's. Its effect on the slabs is untested.", "warnings": ["Nothing tests how far the two crystals would react in time, or whether this interface could be grown. Other faces, endings or oxygen contents can give very different values."], "substrate": {"formula": "CuAlS2", "space_group": "I-42d", "lattice_lengths_A": [5.277, 5.277, 10.446], "face": "(110)", "cells_in_the_ending": 1, "outer_planes_before_relaxing": "CuAlS₂, CuAlS₂ at 1.9 Å", "on_the_relaxed_bare_face": "each element's outermost atom lies at a depth of 0.0 Å for S, 0.9 Å for Cu and 0.9 Å for Al", "hse06_gap_eV": 3.14, "r2scan_rvv10_gap_without_spin_orbit_coupling_eV": 2.24, "spin_orbit_coupling_included": true, "bare_ionisation_energy_eV": 6.41, "bare_electron_affinity_eV": 3.27}, "film": {"formula": "CaCd2As2", "space_group": "P-3m1", "lattice_lengths_A": [4.398, 4.398, 7.155], "face": "(0001)", "cells_in_the_ending": 1, "outer_planes_before_relaxing": "Cd, As at 0.9 Å, Ca at 2.6 Å", "on_the_relaxed_bare_face": "each element's outermost atom lies at a depth of 0.0 Å for Cd, 0.6 Å for As and 2.4 Å for Ca", "note": "The lattice lengths are the unstrained crystal's, and the bare levels the strained film's.", "hse06_gap_eV": 0.91, "r2scan_rvv10_gap_without_spin_orbit_coupling_eV": 0.77, "spin_orbit_coupling_included": true, "bare_ionisation_energy_eV": 4.21, "bare_electron_affinity_eV": 3.3}, "fit": "7 cells of CaCd₂As₂(0001) on 3 of CuAlS₂(110), with [1-100] along [1-10], in 116.9 Å² and 260 atoms; the film is strained by +1.8% and −2.0% in the plane and +0.2% along its normal", "values": {"valence_offset_eV": 1.21, "conduction_offset_eV": -1.02, "work_of_separation_J_per_m2": 0.67, "shortest_distance_across_A": 2.47, "interface_dipole_eV": -0.99, "alignment": "straddling (type I), with the lower conduction edge in CaCd₂As₂ and the higher valence edge in CaCd₂As₂"}, "standard_errors": {}, "definitions": {"valence_offset_eV": "The film's valence edge less the substrate's.", "conduction_offset_eV": "The film's conduction edge less the substrate's.", "work_of_separation_J_per_m2": "The energy to part the interface into two relaxed slabs, with the film still strained.", "shortest_distance_across_A": "The shortest distance between an atom of the substrate and one of the film.", "interface_dipole_eV": "How far joining raises the film's levels against the substrate's, from where a common vacuum level puts them."}, "search": ["the learned potential PET-MAD, with D3's dispersion, relaxed 32 placings, and has a work of separation of 0.68 J/m² for this one", "CuAlS₂ ends, before relaxing and in one cell of its face, in CuAlS₂, CuAlS₂ at 1.9 Å", "CaCd₂As₂ ends, before relaxing and in one cell of its face, in Cd, As at 0.9 Å, Ca at 2.6 Å"], "other_endings": [], "bonding": "shortest distance across 2.47 Å (As–Cu, the film's atom first); contacts within 1.17 times their covalent radii and 0.7 Å of both atoms' shortest: As–Cu 0.9 per nm² at 2.47 Å, As–Al 1.7 per nm² at 2.50–2.52 Å, Cd–S 4.3 per nm² at 2.54–2.79 Å, Cd–Cu 2.6 per nm² at 3.03–3.10 Å", "structure": {"cell_A": [[4.338, 6.073, 0.0], [-14.919, 6.073, 0.0], [0.0, 0.0, 60.48]], "symbols": "S Cu Al S S Cu Al S S Cu Al S S Cu Al S S Cu Al S S Cu Al S S Cu Al S S Cu Al S S Cu Al S S Cu Al S S Cu Al S S Cu Al S S Cu Al S S Cu Al S S Cu Al S S Cu Al S S Cu Al S S Cu Al S S Cu Al S S Cu Al S S Cu Al S S Cu Al S S Cu Al S S Cu Al S S Cu Al S S Cu Al S S Cu Al S S Cu Al S S Cu Al S S Cu Al S Cd As Ca As Cd Cd As Ca As Cd Cd As Ca As Cd Cd As Ca As Cd Cd As Ca As Cd Cd As Ca As Cd Cd As Ca As Cd Cd As Ca As Cd Cd As Ca As Cd Cd As Ca As Cd Cd As Ca As Cd Cd As Ca As Cd Cd As Ca As Cd Cd As Ca As Cd Cd As Ca As Cd Cd As Ca As Cd Cd As Ca As Cd Cd As Ca As Cd Cd As Ca As Cd Cd As Ca As Cd Cd As Ca As Cd Cd As Ca As Cd Cd As Ca As Cd Cd As Ca As Cd Cd As Ca As Cd Cd As Ca As Cd Cd As Ca As Cd Cd As Ca As Cd", "substrate_atoms": 120, "positions_from_the_learned_potential_A": [[-9.5, 11.4, 7.33], [-5.64, 6.25, 8.24], [-7.75, 3.42, 8.25], [-5.28, 8.42, 7.7], [-8.46, 8.26, 9.51], [-1.89, 5.83, 9.35], [-6.37, 9.09, 9.53], [-10.58, 5.28, 9.6], [-5.29, 8.34, 11.4], [-3.12, 9.09, 11.36], [-5.27, 6.08, 11.4], [-9.48, 11.4, 11.43], [-10.63, 5.33, 13.25], [-6.33, 9.11, 13.27], [-2.08, 6.07, 13.27], [-8.49, 8.33, 13.29], [-9.53, 11.37, 15.11], [-5.29, 6.07, 15.14], [-7.46, 3.04, 15.14], [-5.25, 8.37, 15.16], [-8.46, 8.37, 16.98], [-2.08, 6.07, 17.0], [-6.33, 9.11, 17.0], [-10.66, 5.29, 17.03], [-5.28, 8.33, 18.84], [-7.46, 3.04, 18.87], [-5.29, 6.07, 18.87], [-9.5, 11.41, 18.89], [-10.59, 5.32, 20.67], [-6.36, 9.11, 20.81], [-2.07, 6.08, 20.73], [-8.5, 8.32, 20.7], [-9.5, 11.29, 22.51], [-5.34, 5.97, 22.48], [-7.41, 3.07, 22.54], [-5.16, 8.27, 22.56], [-8.38, 8.32, 24.2], [-8.42, 5.97, 24.83], [-6.63, 9.55, 23.59], [-10.63, 5.33, 24.64], [-1.0, 5.33, 7.33], [-12.05, 6.25, 8.24], [-9.83, 9.49, 8.25], [-11.7, 8.42, 7.7], [0.04, 2.18, 9.51], [-8.3, 5.83, 9.35], [2.13, 3.02, 9.53], [2.25, 5.28, 9.6], [-11.71, 8.34, 11.4], [-9.54, 9.09, 11.36], [-11.69, 6.08, 11.4], [-0.98, 5.32, 11.43], [2.21, 5.33, 13.25], [2.17, 3.04, 13.27], [-8.5, 6.07, 13.27], [0.01, 2.26, 13.29], [-1.03, 5.29, 15.11], [-11.71, 6.07, 15.14], [-9.54, 9.11, 15.14], [-11.67, 8.37, 15.16], [0.04, 2.3, 16.98], [-8.5, 6.07, 17.0], [2.17, 3.04, 17.0], [2.18, 5.29, 17.03], [-11.7, 8.33, 18.84], [-9.54, 9.11, 18.87], [-11.71, 6.07, 18.87], [-1.0, 5.33, 18.89], [2.21, 5.31, 20.71], [-12.74, 9.07, 20.77], [-8.45, 6.06, 20.76], [-0.01, 2.27, 20.77], [-0.96, 5.32, 22.55], [-11.61, 5.81, 22.65], [-9.67, 9.02, 22.51], [-11.74, 8.19, 22.66], [0.05, 2.3, 24.46], [-0.23, 0.15, 24.0], [-12.63, 9.03, 24.59], [2.2, 5.17, 24.36], [-7.42, 5.33, 7.33], [0.78, 6.25, 8.24], [-1.33, 3.42, 8.25], [-3.2, 2.35, 7.7], [-2.04, 8.26, 9.51], [-10.39, 11.91, 9.35], [-4.29, 3.02, 9.53], [-4.16, 5.28, 9.6], [-3.21, 2.27, 11.4], [-1.04, 3.02, 11.36], [1.15, 6.08, 11.4], [-7.4, 5.32, 11.43], [-4.21, 5.33, 13.25], [-4.25, 3.04, 13.27], [-0.0, 0.0, 13.27], [-2.07, 8.33, 13.29], [-7.45, 5.29, 15.11], [1.13, 6.07, 15.14], [-1.04, 3.04, 15.14], [-3.17, 2.3, 15.16], [-2.04, 8.37, 16.98], [-0.0, 0.0, 17.0], [-4.25, 3.04, 17.0], [-4.24, 5.29, 17.03], [-3.2, 2.26, 18.84], [-1.04, 3.04, 18.87], [1.13, 6.07, 18.87], [-7.42, 5.33, 18.89], [-4.18, 5.29, 20.67], [-4.15, 2.98, 20.85], [-0.01, 0.01, 20.72], [-2.01, 8.35, 20.72], [-7.5, 5.31, 22.67], [1.18, 6.14, 22.58], [-1.04, 3.05, 22.63], [-3.17, 2.33, 22.84], [-2.06, 8.49, 24.42], [-2.29, 6.31, 24.03], [-4.3, 3.25, 24.67], [-4.28, 5.44, 24.39], [-3.99, 7.64, 53.15], [-1.47, 7.32, 52.58], [-2.9, 5.31, 50.76], [-4.0, 7.62, 49.06], [-1.48, 7.31, 48.14], [-4.0, 7.63, 46.24], [-1.47, 7.32, 45.3], [-2.91, 5.3, 43.61], [-4.0, 7.62, 41.92], [-1.48, 7.31, 40.98], [-4.0, 7.63, 39.07], [-1.47, 7.32, 38.13], [-2.91, 5.3, 36.44], [-4.0, 7.62, 34.75], [-1.48, 7.31, 33.81], [-4.0, 7.63, 31.9], [-1.48, 7.33, 30.98], [-2.94, 5.3, 29.29], [-4.08, 7.66, 27.75], [-1.63, 7.24, 26.87], [-7.63, 10.24, 53.15], [-9.45, 3.85, 52.58], [-6.54, 7.92, 50.76], [-7.65, 10.22, 49.06], [-5.12, 9.91, 48.14], [-7.64, 10.23, 46.24], [-9.45, 3.85, 45.3], [-6.55, 7.9, 43.61], [-7.65, 10.22, 41.92], [-5.12, 9.91, 40.98], [-7.64, 10.23, 39.07], [-9.45, 3.85, 38.13], [-6.55, 7.9, 36.44], [-7.65, 10.22, 34.75], [-5.12, 9.91, 33.81], [-7.64, 10.23, 31.9], [-5.12, 9.91, 31.0], [-6.58, 7.84, 29.29], [-7.68, 10.15, 27.85], [-5.21, 9.87, 26.81], [-7.98, 5.9, 53.15], [-5.46, 5.59, 52.58], [-6.89, 3.58, 50.76], [-8.0, 5.89, 49.06], [-5.47, 5.57, 48.14], [-7.99, 5.89, 46.24], [-5.46, 5.58, 45.3], [-6.9, 3.56, 43.61], [-8.0, 5.88, 41.92], [-5.47, 5.57, 40.98], [-7.99, 5.89, 39.07], [-5.46, 5.58, 38.13], [-6.9, 3.56, 36.44], [-8.0, 5.88, 34.75], [-5.47, 5.57, 33.81], [-7.99, 5.89, 31.9], [-5.47, 5.57, 30.98], [-6.97, 3.6, 29.25], [-7.97, 5.88, 27.3], [-5.38, 5.63, 26.7], [-0.69, 0.7, 53.15], [-13.09, 6.45, 52.58], [-10.18, 10.52, 50.76], [-0.71, 0.68, 49.06], [-13.1, 6.44, 48.14], [-0.7, 0.69, 46.24], [-13.09, 6.45, 45.3], [-10.2, 10.5, 43.61], [-0.71, 0.68, 41.92], [-13.1, 6.44, 40.98], [-0.7, 0.69, 39.07], [-13.09, 6.45, 38.13], [-10.2, 10.5, 36.44], [-0.71, 0.68, 34.75], [-13.1, 6.44, 33.81], [-0.7, 0.69, 31.9], [-13.08, 6.46, 30.98], [-10.2, 10.49, 29.35], [-0.61, 0.63, 27.86], [-13.09, 6.25, 26.9], [-11.62, 8.51, 53.15], [-9.1, 8.19, 52.58], [-10.53, 6.18, 50.76], [-11.64, 8.49, 49.06], [-9.11, 8.17, 48.14], [-11.63, 8.5, 46.24], [-9.1, 8.19, 45.3], [-10.54, 6.17, 43.61], [-11.64, 8.49, 41.92], [-9.11, 8.17, 40.98], [-11.63, 8.5, 39.07], [-9.1, 8.19, 38.13], [-10.54, 6.17, 36.44], [-11.64, 8.49, 34.75], [-9.11, 8.17, 33.81], [-11.63, 8.5, 31.9], [-9.12, 8.17, 30.98], [-10.49, 6.08, 29.31], [-11.81, 8.55, 26.91], [-9.16, 8.28, 26.75], [-4.34, 3.3, 53.15], [-1.81, 2.98, 52.58], [1.09, 7.05, 50.76], [-4.35, 3.28, 49.06], [-1.82, 2.97, 48.14], [-4.35, 3.29, 46.24], [-1.82, 2.98, 45.3], [1.08, 7.03, 43.61], [-4.35, 3.28, 41.92], [-1.82, 2.97, 40.98], [-4.35, 3.29, 39.07], [-1.82, 2.98, 38.13], [1.08, 7.03, 36.44], [-4.35, 3.28, 34.75], [-1.82, 2.97, 33.81], [-4.35, 3.29, 31.9], [-1.83, 2.98, 31.0], [1.08, 7.04, 29.3], [-4.14, 3.12, 27.18], [-1.46, 2.84, 26.69], [-0.35, 5.04, 53.15], [2.18, 4.72, 52.58], [0.75, 2.71, 50.76], [-0.36, 5.02, 49.06], [2.17, 4.7, 48.14], [-0.36, 5.03, 46.24], [2.17, 4.72, 45.3], [0.73, 2.7, 43.61], [-0.36, 5.02, 41.92], [2.17, 4.7, 40.98], [-0.36, 5.03, 39.07], [2.17, 4.72, 38.13], [0.73, 2.7, 36.44], [-0.36, 5.02, 34.75], [2.17, 4.7, 33.81], [-0.36, 5.03, 31.9], [2.18, 4.71, 31.01], [0.7, 2.75, 29.33], [-0.47, 5.03, 27.71], [1.99, 5.05, 26.88]], "relaxed_positions_A": [[-9.5, 11.4, 7.33], [-5.64, 6.25, 8.24], [-7.75, 3.42, 8.25], [-5.28, 8.42, 7.7], [-8.46, 8.26, 9.51], [-1.89, 5.83, 9.35], [-6.37, 9.09, 9.53], [-10.58, 5.28, 9.6], [-5.29, 8.34, 11.4], [-3.12, 9.09, 11.36], [-5.27, 6.08, 11.4], [-9.48, 11.4, 11.43], [-10.63, 5.33, 13.25], [-6.33, 9.11, 13.27], [-2.08, 6.07, 13.27], [-8.49, 8.33, 13.29], [-9.53, 11.37, 15.11], [-5.29, 6.07, 15.14], [-7.46, 3.04, 15.14], [-5.25, 8.37, 15.16], [-8.46, 8.37, 16.98], [-2.08, 6.07, 17.0], [-6.33, 9.11, 17.0], [-10.66, 5.29, 17.03], [-5.28, 8.33, 18.84], [-7.46, 3.04, 18.87], [-5.29, 6.07, 18.87], [-9.5, 11.41, 18.89], [-10.6, 5.31, 20.67], [-6.35, 9.09, 20.76], [-2.07, 6.08, 20.73], [-8.51, 8.31, 20.71], [-9.5, 11.29, 22.52], [-5.34, 6.0, 22.48], [-7.41, 3.08, 22.54], [-5.17, 8.31, 22.55], [-8.37, 8.32, 24.23], [-8.43, 5.96, 24.92], [-6.63, 9.56, 23.63], [-10.64, 5.37, 24.64], [-1.0, 5.33, 7.33], [-12.05, 6.25, 8.24], [-9.83, 9.49, 8.25], [-11.7, 8.42, 7.7], [0.04, 2.18, 9.51], [-8.3, 5.83, 9.35], [2.13, 3.02, 9.53], [2.25, 5.28, 9.6], [-11.71, 8.34, 11.4], [-9.54, 9.09, 11.36], [-11.69, 6.08, 11.4], [-0.98, 5.32, 11.43], [2.21, 5.33, 13.25], [2.17, 3.04, 13.27], [-8.5, 6.07, 13.27], [0.01, 2.26, 13.29], [-1.03, 5.29, 15.11], [-11.71, 6.07, 15.14], [-9.54, 9.11, 15.14], [-11.67, 8.37, 15.16], [0.04, 2.3, 16.98], [-8.5, 6.07, 17.0], [2.17, 3.04, 17.0], [2.18, 5.29, 17.03], [-11.7, 8.33, 18.84], [-9.54, 9.11, 18.87], [-11.71, 6.07, 18.87], [-1.0, 5.33, 18.89], [2.21, 5.31, 20.71], [-12.75, 9.08, 20.78], [-8.46, 6.06, 20.77], [-0.02, 2.26, 20.77], [-0.97, 5.32, 22.56], [-11.61, 5.87, 22.65], [-9.66, 9.02, 22.53], [-11.73, 8.21, 22.66], [0.05, 2.3, 24.47], [-0.23, 0.13, 24.04], [-12.64, 9.05, 24.6], [2.19, 5.18, 24.38], [-7.42, 5.33, 7.33], [0.78, 6.25, 8.24], [-1.33, 3.42, 8.25], [-3.2, 2.35, 7.7], [-2.04, 8.26, 9.51], [-10.39, 11.91, 9.35], [-4.29, 3.02, 9.53], [-4.16, 5.28, 9.6], [-3.21, 2.27, 11.4], [-1.04, 3.02, 11.36], [1.15, 6.08, 11.4], [-7.4, 5.32, 11.43], [-4.21, 5.33, 13.25], [-4.25, 3.04, 13.27], [0.0, 0.0, 13.27], [-2.07, 8.33, 13.29], [-7.45, 5.29, 15.11], [1.13, 6.07, 15.14], [-1.04, 3.04, 15.14], [-3.17, 2.3, 15.16], [-2.04, 8.37, 16.98], [0.0, 0.0, 17.0], [-4.25, 3.04, 17.0], [-4.24, 5.29, 17.03], [-3.2, 2.26, 18.84], [-1.04, 3.04, 18.87], [1.13, 6.07, 18.87], [-7.42, 5.33, 18.89], [-4.18, 5.3, 20.67], [-4.17, 2.98, 20.85], [-0.01, 0.01, 20.72], [-2.02, 8.34, 20.72], [-7.5, 5.32, 22.67], [1.18, 6.14, 22.59], [-1.04, 3.05, 22.64], [-3.18, 2.34, 22.84], [-2.08, 8.49, 24.43], [-2.3, 6.3, 24.06], [-4.31, 3.26, 24.67], [-4.3, 5.45, 24.4], [-3.99, 7.64, 53.19], [-1.47, 7.33, 52.62], [-2.9, 5.32, 50.8], [-4.01, 7.63, 49.1], [-1.48, 7.31, 48.19], [-4.0, 7.63, 46.28], [-1.47, 7.32, 45.34], [-2.91, 5.3, 43.65], [-4.01, 7.62, 41.96], [-1.48, 7.31, 41.02], [-4.0, 7.63, 39.11], [-1.47, 7.32, 38.17], [-2.91, 5.3, 36.48], [-4.01, 7.62, 34.79], [-1.48, 7.31, 33.85], [-4.0, 7.63, 31.94], [-1.48, 7.33, 31.0], [-2.94, 5.28, 29.31], [-4.07, 7.66, 27.76], [-1.63, 7.21, 26.87], [-7.64, 10.24, 53.19], [-9.45, 3.86, 52.62], [-6.54, 7.92, 50.8], [-7.65, 10.23, 49.1], [-5.12, 9.91, 48.19], [-7.65, 10.24, 46.28], [-9.45, 3.85, 45.34], [-6.56, 7.91, 43.65], [-7.65, 10.23, 41.96], [-5.12, 9.91, 41.02], [-7.65, 10.24, 39.11], [-9.45, 3.85, 38.17], [-6.56, 7.91, 36.48], [-7.65, 10.23, 34.79], [-5.12, 9.91, 33.85], [-7.65, 10.24, 31.94], [-5.12, 9.91, 31.03], [-6.58, 7.84, 29.32], [-7.67, 10.16, 27.85], [-5.2, 9.86, 26.83], [-7.98, 5.91, 53.19], [-5.46, 5.59, 52.62], [-6.89, 3.58, 50.8], [-8.0, 5.89, 49.1], [-5.47, 5.58, 48.19], [-7.99, 5.9, 46.28], [-5.46, 5.59, 45.34], [-6.91, 3.57, 43.65], [-8.0, 5.89, 41.96], [-5.47, 5.58, 41.02], [-7.99, 5.9, 39.11], [-5.46, 5.59, 38.17], [-6.91, 3.57, 36.48], [-8.0, 5.89, 34.79], [-5.47, 5.58, 33.85], [-7.99, 5.9, 31.94], [-5.47, 5.57, 31.0], [-6.96, 3.59, 29.3], [-7.98, 5.88, 27.35], [-5.4, 5.64, 26.7], [-0.7, 0.7, 53.19], [-13.09, 6.46, 52.62], [-10.19, 10.52, 50.8], [-0.71, 0.69, 49.1], [-13.1, 6.44, 48.19], [-0.71, 0.69, 46.28], [-13.1, 6.46, 45.34], [-10.2, 10.51, 43.65], [-0.71, 0.68, 41.96], [-13.1, 6.44, 41.02], [-0.71, 0.69, 39.11], [-13.1, 6.46, 38.17], [-10.2, 10.51, 36.48], [-0.71, 0.68, 34.79], [-13.1, 6.44, 33.85], [-0.71, 0.69, 31.94], [-13.08, 6.46, 31.01], [-10.2, 10.51, 29.37], [-0.61, 0.64, 27.85], [-13.12, 6.23, 26.85], [-11.63, 8.51, 53.19], [-9.1, 8.19, 52.62], [-10.53, 6.18, 50.8], [-11.64, 8.49, 49.1], [-9.11, 8.18, 48.19], [-11.64, 8.5, 46.28], [-9.11, 8.19, 45.34], [-10.55, 6.17, 43.65], [-11.64, 8.49, 41.96], [-9.11, 8.18, 41.02], [-11.64, 8.5, 39.11], [-9.11, 8.19, 38.17], [-10.55, 6.17, 36.48], [-11.64, 8.49, 34.79], [-9.11, 8.18, 33.85], [-11.64, 8.5, 31.94], [-9.12, 8.17, 31.0], [-10.5, 6.09, 29.33], [-11.81, 8.53, 26.91], [-9.16, 8.29, 26.77], [-4.34, 3.3, 53.19], [-1.82, 2.99, 52.62], [1.09, 7.05, 50.8], [-4.36, 3.29, 49.1], [-1.83, 2.97, 48.19], [-4.35, 3.3, 46.28], [-1.82, 2.99, 45.34], [1.08, 7.04, 43.65], [-4.36, 3.29, 41.96], [-1.83, 2.97, 41.02], [-4.35, 3.3, 39.11], [-1.82, 2.99, 38.17], [1.08, 7.04, 36.48], [-4.36, 3.29, 34.79], [-1.83, 2.97, 33.85], [-4.35, 3.3, 31.94], [-1.83, 2.99, 31.03], [1.08, 7.04, 29.33], [-4.15, 3.13, 27.18], [-1.48, 2.84, 26.7], [-0.35, 5.04, 53.19], [2.17, 4.72, 52.62], [0.74, 2.71, 50.8], [-0.37, 5.02, 49.1], [2.16, 4.71, 48.19], [-0.36, 5.03, 46.28], [2.17, 4.72, 45.34], [0.73, 2.7, 43.65], [-0.37, 5.02, 41.96], [2.16, 4.71, 41.02], [-0.36, 5.03, 39.11], [2.17, 4.72, 38.17], [0.73, 2.7, 36.48], [-0.37, 5.02, 34.79], [2.16, 4.71, 33.85], [-0.36, 5.03, 31.94], [2.17, 4.71, 31.02], [0.7, 2.74, 29.35], [-0.47, 5.03, 27.73], [2.0, 5.03, 26.91]], "largest_force_eV_per_A": 0.036}, "run_times": ["structure search with the learned potential PET-MAD and D3 (260 atoms): 373 s on 16 vCPUs (Intel Xeon).", "r²SCAN+rVV10 potentials and edges of a bulk crystal in our DFT code, 2 runs (5 to 8 atoms): 4 to 6 s each on 16 vCPUs (AMD EPYC).", "HSE06 band edges of a bulk crystal in our DFT code, 2 runs (5 to 8 atoms): 9 to 15 s each on 16 vCPUs (AMD EPYC).", "r²SCAN+rVV10 relaxation of a slab in our DFT code, 3 runs (120 to 260 atoms): 115 to 1,295 s each on 16 vCPUs (AMD EPYC, Intel Xeon).", "r²SCAN+rVV10 single point of a slab in our DFT code (260 atoms): 450 s on 60 vCPUs (Intel Xeon).", "r²SCAN+rVV10 single point of a slab in our DFT code, 2 runs (120 to 140 atoms): 106 to 383 s each on 16 vCPUs (AMD EPYC, Intel Xeon)."]}